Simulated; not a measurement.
{"formula": "HfGeSe6", "space_group": "C2/m", "property": "Bader charges", "method": {"name": "r²SCAN+rVV10, with Bader's analysis of the density", "program": "our DFT code", "known_error": "In our tests on over 100 crystals, our DFT code's and VASP's mean charges of an element differed by 0.01 e in the median, and by about 0.3 e at most, in perchlorates, where our DFT code's match a calculation with all the electrons."}, "notes": ["Sites are numbered by element in the order of the structure's list, and are given only where an element's atoms differ by 0.05 e or more.", "A Bader charge is not an oxidation state: in a salt it's usually smaller, and in an alloy it also counts how the atoms share the space.", "Our own script averages the atoms' charges, and gives any maximum of the density on a bond between two like atoms of a non-metal or metalloid to those atoms.", "The values leave out spin–orbit coupling."], "caution": "The crystal's structure or ground state is in some doubt; see the notes after the results.", "values": {"mean_charges_e": {"Hf": 1.94, "Ge": 0.59, "Se": -0.42}, "charges_of_unlike_sites_e": {"Se1": -0.05, "Se2": -0.55, "Se3": -0.43, "Se4": -0.09, "Se5": -0.59, "Se6": -0.81}, "mean_basin_volumes_Å3": {"Hf": 12.6, "Ge": 17.9, "Se": 27.9}}, "structure": {"cell": {"a": 13.458, "b": 3.66, "c": 16.571, "beta": 104.13}, "sites": [["Hf", "4i", 0.2442, 0, 0.2493], ["Ge", "4i", 0.2144, 0, 0.408], ["Se", "4i", 0.1078, 0, 0.0969], ["Se", "4i", 0.1146, 0, 0.6691], ["Se", "4i", 0.1543, 0, 0.8186], ["Se", "4i", 0.3383, 0, 0.9866], ["Se", "4i", 0.3717, 0, 0.5326], ["Se", "4i", 0.4039, 0, 0.7613]], "relaxed_in": "r²SCAN+rVV10", "starting_structure": "a guess, made by putting other elements into a known structure and scaling its cell"}, "ground_state": {"method": "r²SCAN+rVV10", "program": "our DFT code", "energy_above_hull_meV_per_atom": 105, "magnetic_order": "none"}, "notes_on_the_results": {"notes": ["The remaining notes are on the crystal's structure and ground state.", "The crystal's relaxation moved far from the starting structure.", "In r²SCAN+rVV10, a gap as narrow as this crystal's is often half the real one, or less."]}, "run_times": {"this_property": ["Our DFT code, r²SCAN+rVV10 single point with Bader charges (16 atoms, 108 k-points): 30 s on 16 vCPUs (AMD EPYC)."]}}